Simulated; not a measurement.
{"material": "P2₁/c HfO₂(11-1) on I4/mmm Na₂HgO₂(001)", "family": "junctions of semiconductors and insulators", "design": {"substrate": "Na2HgO2", "film": "HfO2", "fit": 1}, "method": "One abrupt interface between two stoichiometric slabs in vacuum, at 0 K, with the film strained to the substrate. Indices are on the axes of each space group's standard setting. Each crystal was relaxed beforehand in r²SCAN+rVV10 in VASP. The learned potential PET-MAD ranked its faces and endings, and with D3 chose the arrangement, and but for magnetic metals and some other magnets set the film's thinning and inner displacements and each slab's far face, which DFT holds as they are. r²SCAN+rVV10 in our DFT code (PAW, 480 eV, dipole correction) relaxed up to 6 Å on each side of the interface, and the same atoms of each slab alone, for up to three pairs of endings. The values are those of the pair with the highest work of separation less the cost of its two cuts, which is the potential's less what the bare slabs gain in DFT. Band edges are those of the unstrained bulk crystals in HSE06, plus any spin–orbit shift from r²SCAN in VASP, lined up by the atoms' potentials in each slab's middle, and followed to the interface along any field there.", "check_against_measurements": {"summary": "The valence offsets were compared with published measurements on 103 pairs, whatever face was measured, and the conduction offsets on 40, many of them derived from measured gaps. They were 0.91 and 0.93 eV off (root mean square). Half of the valence offsets were within 0.38 eV, but 19 missed by over 1 eV, and the worst by 3.9 eV. Sorted afterwards, those with a face that is said to be made neutral by a partly filled plane, or with a warning of a field, did no better than predicting no change, and those with a gap of over 6 eV were about 1.2 eV off. The work and the dipole are unchecked. About a fifth of the library was added after this comparison: most of its magnets, ordered alloys and semimetals, every crystal of over 24 atoms, and those with Pr, Nd or a noble gas.", "properties": {"valence offset": {"bar": "missed, with a mean error in a change of 0.92 eV, against a bar of 0.35 and 1.76 for predicting no change", "least_change_taken_as_resolved": "0.95 eV"}, "conduction offset": {"bar": "missed, with a mean error in a change of 0.70 eV, against a bar of 0.35 and 1.42 for predicting no change", "least_change_taken_as_resolved": "0.95 eV"}}}, "known_limit": "Our DFT code often warns that a k-mesh, which is shifted off Γ, lacks the crystal's symmetry. For 107 bulk crystals with that warning, the HSE06 gaps were within 0.1 eV of VASP's. Its effect on the slabs is untested.", "warnings": ["Nothing tests how far the two crystals would react in time, or whether this interface could be grown. Other faces, endings or oxygen contents can give very different values."], "substrate": {"formula": "Na2HgO2", "space_group": "I4/mmm", "lattice_lengths_A": [3.349, 3.349, 13.312], "face": "(001)", "cells_in_the_ending": 1, "outer_planes_before_relaxing": "Na, O at 0.4 Å, Hg at 2.4 Å", "on_the_relaxed_bare_face": "each element's outermost atom lies at a depth of 0.0 Å for Na, 0.3 Å for O and 2.3 Å for Hg", "hse06_gap_eV": 2.79, "r2scan_rvv10_gap_without_spin_orbit_coupling_eV": 1.97, "spin_orbit_coupling_included": true, "bare_ionisation_energy_eV": 4.48, "bare_electron_affinity_eV": 1.69}, "film": {"formula": "HfO2", "space_group": "P2_1/c", "lattice_lengths_A": [5.093, 5.17, 5.267], "face": "(11-1)", "cells_in_the_ending": 1, "outer_planes_before_relaxing": "O, O₂ at 0.5 Å, Hf₂O at 1.0 Å, Hf₂O at 1.4 Å", "on_the_relaxed_bare_face": "each element's outermost atom lies at a depth of 0.0 Å for O and 0.9 Å for Hf", "note": "The lattice lengths are the unstrained crystal's, and the bare levels the strained film's.", "hse06_gap_eV": 5.67, "r2scan_rvv10_gap_without_spin_orbit_coupling_eV": 4.57, "spin_orbit_coupling_included": true, "bare_ionisation_energy_eV": 7.89, "bare_electron_affinity_eV": 2.23}, "fit": "1 cell of HfO₂(11-1) on 4 of Na₂HgO₂(001), with [101] along [010], in 44.9 Å² and 132 atoms; the film is strained by +3.3% and −0.4% in the plane and −0.7% along its normal", "values": {"valence_offset_eV": -1.23, "conduction_offset_eV": 1.64, "work_of_separation_J_per_m2": 0.78, "shortest_distance_across_A": 2.12, "interface_dipole_eV": 2.19, "alignment": "straddling (type I), with the lower conduction edge in Na₂HgO₂ and the higher valence edge in Na₂HgO₂"}, "standard_errors": {}, "definitions": {"valence_offset_eV": "The film's valence edge less the substrate's.", "conduction_offset_eV": "The film's conduction edge less the substrate's.", "work_of_separation_J_per_m2": "The energy to part the interface into two relaxed slabs, with the film still strained.", "shortest_distance_across_A": "The shortest distance between an atom of the substrate and one of the film.", "interface_dipole_eV": "How far joining raises the film's levels against the substrate's, from where a common vacuum level puts them."}, "search": ["the learned potential PET-MAD, with D3's dispersion, relaxed 32 placings, and has a work of separation of 0.87 J/m² for this one", "Na₂HgO₂ ends, before relaxing and in one cell of its face, in Na, O at 0.4 Å, Hg at 2.4 Å", "HfO₂ ends, before relaxing and in one cell of its face, in O, O₂ at 0.5 Å, Hf₂O at 1.0 Å, Hf₂O at 1.4 Å"], "other_endings": [], "bonding": "shortest distance across 2.12 Å (Hf–O, the film's atom first); contacts within 1.17 times their covalent radii and 0.7 Å of both atoms' shortest: Hf–O 2.2 per nm² at 2.12 Å, O–Na 11.1 per nm² at 2.27–2.67 Å, Hf–Na 2.2 per nm² at 3.30 Å", "structure": {"cell_A": [[-6.698, 0.0, 0.0], [-3.349, -6.698, 0.0], [0.0, 0.0, 51.2]], "symbols": "Na O Hg O Na Na O Hg O Na Na O Hg O Na Na O Hg O Na Na O Hg O Na Na O Hg O Na Na O Hg O Na Na O Hg O Na Na O Hg O Na Na O Hg O Na Na O Hg O Na Na O Hg O Na O O O Hf O Hf Hf O Hf O O O O O O Hf O Hf Hf O Hf O O O O O O Hf O Hf Hf O Hf O O O O O O Hf O Hf Hf O Hf O O O O O O Hf O Hf Hf O Hf O O O O O O Hf O Hf Hf O Hf O O O", "substrate_atoms": 60, "positions_from_the_learned_potential_A": [[-5.02, -1.67, 6.76], [-3.34, -0.0, 7.08], [-6.69, -3.35, 9.07], [-6.7, -3.35, 11.05], [-5.02, -1.67, 11.41], [-6.7, -3.35, 13.34], [-5.02, -1.67, 13.71], [-5.02, -1.67, 15.71], [-5.02, -1.67, 17.7], [-6.7, -3.35, 18.07], [-5.03, -1.66, 20.05], [-3.35, -0.01, 20.33], [-6.84, -3.31, 22.13], [-7.07, -3.26, 24.05], [-5.36, -1.72, 24.86], [-1.67, -1.67, 6.76], [-6.69, -0.0, 7.08], [-3.34, -3.35, 9.07], [-3.35, -3.35, 11.05], [-1.67, -1.67, 11.41], [-3.35, -3.35, 13.34], [-1.67, -1.67, 13.71], [-1.67, -1.67, 15.71], [-1.67, -1.67, 17.7], [-3.35, -3.35, 18.07], [-1.67, -1.65, 20.04], [-3.35, -6.68, 20.43], [-3.49, -3.33, 22.95], [-3.64, -3.33, 25.01], [-1.65, -1.59, 24.81], [-5.02, -5.02, 6.76], [-3.34, -3.35, 7.08], [-6.69, -6.7, 9.07], [-3.35, -0.0, 11.05], [-5.02, -5.02, 11.41], [-6.7, -6.7, 13.34], [-5.02, -5.02, 13.71], [-5.02, -5.02, 15.71], [-5.02, -5.02, 17.7], [-6.7, -6.7, 18.07], [-5.03, -5.03, 20.06], [-3.33, -3.33, 20.97], [-3.37, -0.06, 22.32], [-3.42, -0.14, 24.3], [-5.29, -5.16, 24.8], [-8.37, -5.02, 6.76], [-6.69, -3.35, 7.08], [-10.04, -6.7, 9.07], [-0.0, -0.0, 11.05], [-8.37, -5.02, 11.41], [-10.05, -6.7, 13.34], [-8.37, -5.02, 13.71], [-8.37, -5.02, 15.71], [-8.37, -5.02, 17.7], [-10.05, -6.7, 18.07], [-8.37, -5.04, 20.05], [-6.67, -3.35, 20.17], [-3.34, -6.64, 22.42], [-3.39, -6.58, 24.42], [-8.3, -5.02, 24.75], [-1.8, -2.5, 44.44], [-5.5, -1.61, 43.96], [-3.56, -4.92, 43.86], [-3.54, -2.56, 43.55], [-3.34, -0.42, 43.51], [-8.67, -6.32, 43.28], [-5.37, -5.59, 43.0], [-7.28, -4.69, 43.29], [-7.11, -2.59, 43.01], [-0.61, -0.4, 42.51], [-5.17, -3.58, 42.33], [-2.36, -2.71, 41.96], [-8.45, -6.59, 41.33], [-5.64, -5.84, 40.94], [-6.87, -2.35, 40.73], [-0.35, -0.11, 40.43], [-3.46, -4.71, 40.27], [-5.38, -3.75, 40.19], [-2.15, -3.12, 39.99], [-4.07, -2.17, 39.88], [-3.81, -0.11, 39.72], [-7.37, -4.56, 39.43], [-1.87, -1.05, 39.25], [-5.75, -0.22, 38.86], [-5.19, -4.18, 38.18], [-2.38, -3.35, 37.79], [-6.92, -6.56, 37.61], [-7.13, -4.29, 37.31], [-6.88, -2.23, 37.16], [-2.1, -1.31, 37.05], [-5.58, -0.62, 36.87], [-4.14, -6.4, 36.76], [-3.89, -4.33, 36.61], [-4.1, -2.07, 36.31], [-8.65, -5.28, 36.13], [-5.83, -4.45, 35.74], [-1.93, -1.71, 35.06], [-5.81, -0.88, 34.68], [-3.66, -4.09, 34.49], [-3.87, -1.83, 34.19], [-6.97, -6.46, 34.04], [-8.88, -5.54, 33.93], [-5.66, -4.85, 33.76], [-7.58, -3.94, 33.65], [-7.32, -1.87, 33.5], [-4.19, -6.3, 33.2], [-5.39, -2.81, 33.02], [-2.57, -1.99, 32.63], [-8.71, -5.94, 31.95], [-5.87, -5.12, 31.55], [-7.09, -1.6, 31.37], [-3.95, -6.06, 31.1], [-3.69, -4.0, 30.9], [-5.59, -3.04, 30.78], [-2.38, -2.41, 30.62], [-4.28, -1.44, 30.57], [-7.4, -6.06, 30.4], [-7.58, -3.81, 30.09], [-2.09, -0.34, 29.86], [-9.37, -6.32, 29.49], [-5.39, -3.3, 28.79], [-2.58, -2.57, 28.45], [-7.13, -5.75, 28.35], [-7.3, -3.55, 27.87], [-7.27, -1.45, 27.32], [-2.43, -0.54, 27.82], [-9.19, -6.54, 27.54], [-4.45, -5.7, 27.27], [-4.11, -3.54, 27.06], [-4.27, -1.2, 26.97], [-8.88, -4.61, 26.93], [-6.01, -3.73, 26.4]], "relaxed_positions_A": [[-5.02, -1.67, 6.76], [-3.34, -0.0, 7.08], [-6.69, -3.35, 9.07], [-6.7, -3.35, 11.05], [-5.02, -1.67, 11.41], [-6.7, -3.35, 13.34], [-5.02, -1.67, 13.71], [-5.02, -1.67, 15.71], [-5.02, -1.67, 17.7], [-6.7, -3.35, 18.07], [-5.03, -1.67, 20.07], [-3.35, -0.01, 20.34], [-6.86, -3.31, 22.12], [-7.05, -3.27, 24.04], [-5.36, -1.72, 24.88], [-1.67, -1.67, 6.76], [-6.69, -0.0, 7.08], [-3.34, -3.35, 9.07], [-3.35, -3.35, 11.05], [-1.67, -1.67, 11.41], [-3.35, -3.35, 13.34], [-1.67, -1.67, 13.71], [-1.67, -1.67, 15.71], [-1.67, -1.67, 17.7], [-3.35, -3.35, 18.07], [-1.68, -1.65, 20.05], [-3.35, -6.69, 20.43], [-3.5, -3.32, 22.97], [-3.62, -3.32, 25.02], [-1.66, -1.6, 24.82], [-5.02, -5.02, 6.76], [-3.34, -3.35, 7.08], [-6.69, -6.7, 9.07], [-3.35, -0.0, 11.05], [-5.02, -5.02, 11.41], [-6.7, -6.7, 13.34], [-5.02, -5.02, 13.71], [-5.02, -5.02, 15.71], [-5.02, -5.02, 17.7], [-6.7, -6.7, 18.07], [-5.02, -5.03, 20.08], [-3.35, -3.34, 20.99], [-3.37, -0.06, 22.32], [-3.42, -0.14, 24.29], [-5.3, -5.16, 24.81], [-8.37, -5.02, 6.76], [-6.69, -3.35, 7.08], [-10.04, -6.7, 9.07], [-0.0, -0.0, 11.05], [-8.37, -5.02, 11.41], [-10.05, -6.7, 13.34], [-8.37, -5.02, 13.71], [-8.37, -5.02, 15.71], [-8.37, -5.02, 17.7], [-10.05, -6.7, 18.07], [-8.38, -5.04, 20.06], [-6.68, -3.35, 20.17], [-3.35, -6.64, 22.43], [-3.39, -6.57, 24.41], [-8.31, -5.02, 24.76], [-1.79, -2.5, 44.45], [-5.49, -1.61, 43.97], [-3.55, -4.92, 43.87], [-3.53, -2.56, 43.56], [-3.33, -0.42, 43.52], [-8.66, -6.32, 43.29], [-5.36, -5.58, 43.01], [-7.27, -4.69, 43.3], [-7.11, -2.59, 43.01], [-0.6, -0.4, 42.52], [-5.17, -3.58, 42.34], [-2.35, -2.71, 41.97], [-8.44, -6.59, 41.34], [-5.64, -5.84, 40.95], [-6.86, -2.35, 40.74], [-0.35, -0.1, 40.43], [-3.45, -4.71, 40.28], [-5.37, -3.75, 40.2], [-2.14, -3.11, 40.0], [-4.06, -2.16, 39.88], [-3.8, -0.11, 39.72], [-7.36, -4.56, 39.44], [-1.86, -1.05, 39.25], [-5.74, -0.22, 38.86], [-5.19, -4.17, 38.19], [-2.37, -3.34, 37.8], [-6.91, -6.56, 37.61], [-7.13, -4.29, 37.32], [-6.88, -2.22, 37.17], [-2.09, -1.31, 37.06], [-5.57, -0.62, 36.88], [-4.14, -6.4, 36.77], [-3.88, -4.33, 36.62], [-4.1, -2.07, 36.32], [-8.65, -5.28, 36.14], [-5.82, -4.45, 35.75], [-1.92, -1.71, 35.07], [-5.8, -0.88, 34.68], [-3.65, -4.09, 34.5], [-3.86, -1.82, 34.2], [-6.96, -6.45, 34.05], [-8.87, -5.54, 33.94], [-5.66, -4.85, 33.77], [-7.57, -3.94, 33.66], [-7.32, -1.86, 33.5], [-4.18, -6.3, 33.2], [-5.38, -2.81, 33.02], [-2.56, -1.99, 32.63], [-8.71, -5.94, 31.96], [-5.86, -5.12, 31.56], [-7.08, -1.6, 31.38], [-3.94, -6.06, 31.11], [-3.68, -4.0, 30.92], [-5.59, -3.04, 30.79], [-2.38, -2.42, 30.64], [-4.27, -1.44, 30.57], [-7.39, -6.07, 30.41], [-7.58, -3.81, 30.11], [-2.09, -0.33, 29.88], [-9.37, -6.3, 29.5], [-5.38, -3.32, 28.81], [-2.57, -2.57, 28.46], [-7.13, -5.75, 28.37], [-7.3, -3.55, 27.89], [-7.25, -1.45, 27.36], [-2.42, -0.54, 27.84], [-9.19, -6.54, 27.56], [-4.45, -5.7, 27.27], [-4.11, -3.54, 27.08], [-4.26, -1.2, 26.99], [-8.88, -4.61, 26.94], [-6.01, -3.71, 26.41]], "largest_force_eV_per_A": 0.067}, "run_times": ["structure search with the learned potential PET-MAD and D3 (132 atoms): 262 s on 16 vCPUs (AMD EPYC).", "r²SCAN+rVV10 potentials and edges of a bulk crystal in our DFT code, 2 runs (5 to 12 atoms): 4 to 13 s each on 16 vCPUs (AMD EPYC).", "HSE06 band edges of a bulk crystal in our DFT code, 2 runs (5 to 12 atoms): 7 to 9 s each on 16 vCPUs (AMD EPYC).", "r²SCAN+rVV10 relaxation of a slab in our DFT code, 3 runs (60 to 132 atoms): 85 to 355 s each on 16 vCPUs (Intel Xeon).", "r²SCAN+rVV10 single point of a slab in our DFT code, 3 runs (60 to 132 atoms): 46 to 143 s each on 16 vCPUs (AMD EPYC, Intel Xeon)."]}